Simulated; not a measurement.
{"property": "local vibrational modes of a defect", "host": "silicon", "formula": "Si", "defect": "an interstitial B", "symbol": "B_i", "charge": "+1", "space_group_of_the_host": "Fd-3m", "series": ["Local modes of an interstitial atom in silicon", "Local modes of B_i in silicon, by charge", "Local modes of B_i(+1) across hosts"], "method": "Every value is calculated by DFT, and not measured, in the plane-wave PAW program VASP 6.6.1, and is in the meta-GGA r²SCAN unless it's under another method's name. The cell has 216 sites, on the lattice of r²SCAN in our DFT code, with one mean-value k-point, a cutoff of 500 eV and the PAW files B_GW and Si. Its charge has a uniform background, and its forces no correction for that. Each run began with a rough one in PBEsol, from neutral atoms, whose mismatch in charge can set off a BRMIX warning there. The form and spin that it starts from were the lowest at this charge in HSE06, in a search of many sites, shapes and spins in our DFT code, in which this charge is stable for some Fermi levels. That leaves out states whose carrier spreads into the host's bands. Such a search misses a lower form in about 4% of cases. r²SCAN relaxed that start, and moved the light atom (B#1) by ±0.02 Å along three axes. The other force constants began as the perfect supercell's in r²SCAN, with guessed springs for new bonds. Those that a local mode needs were then calculated, by further moves along it, until at least 95% of it lay along calculated moves. That analysis is by our own code. To compare methods, r²SCAN, the screened hybrid HSE06 and the GGAs PBEsol and RPBE were each set to relax the defect in a cell of 64 sites with one k-point, and to move it there along the highest of those modes, up to three (only the highest of a degenerate set), allowing for a small change in their shape. All keep that one lattice. Each method's own would change its values. There is no dispersion term, spin–orbit coupling, temperature or zero-point expansion of the lattice.", "lab_check": "For modes of heavier atoms, r²SCAN passed a check against 45 measured lines in semiconductors, with none in an oxide. It found no mode for one. Its harmonic values of the rest were 2.0% off on average and 9% at worst, and its changes between defects in one host were 8% off, with the right sign in 269 of the 270 that were over 3%. HSE06 was about 2% off, and PBEsol and RPBE 3 to 4% too low. Over both H and heavier atoms, 45 isotope shifts were 4.6% off. Most of the measured lines were read in abstracts, reviews and tables, and no mode in a gap of the host's bands was among them.", "known_error": "In four defects in silicon, a 2×2×2 k-mesh changed the local modes in this cell by at most 1.3%. But it changed the two of H beside Pt by 6% and 25%, and H beside Ag didn't converge on it, so a defect with a deep level and a soft bond can be much further off. Harder PAW files at 950 eV changed 115 defects' modes by 0.5% on average and 7% at most. Moving every atom changed three defects' by at most 0.2%. A mode near a band's edge can count as local in one cell and not in another, and one can be missed if it's weakly localised, above all in a gap, or if it lies mostly on a displaced neighbour. Under 1,000 cm⁻¹ HSE06's values, which come from its forces, are now and then rough. ", "definitions": "A local mode here lies outside the perfect crystal's phonon bands (over 1% above their top, or in a gap and 2.5% clear of them), and has at least 30% of its kinetic energy on the light atoms and their neighbours. The defect's other atoms may have modes of their own, which are given apart, and only where they were calculated and lie over 2% above the bands. The point group is that of the atoms within about 3 Å of the defect, to 0.05 Å. Modes that it makes degenerate are given as one, at their mean, since the cell's shape and its k-points can split them, and can lower the point group too. Wavenumbers are harmonic unless they're called anharmonic, and are for each element's commonest isotope. Whether a mode shows in infrared absorption or Raman scattering isn't calculated. A light atom's force constants and own wavenumbers are with every other atom held, along its three principal axes, and aren't lines of a spectrum. Its quartiles are those of the wavenumbers among which its kinetic energy along that axis is shared once all atoms move. Inside the host's bands these are rough, since they rest mostly on the perfect crystal's force constants, and are no sharp lines. A small v is a vacancy.", "structure_in_r²SCAN": {"shape": "One Si lies between the sites, with 1 B at 2.02 Å and 9 Si at 2.51 to 2.99 Å. One B lies on a 4-fold site of Si, with 5 Si at 2.02 to 2.25 Å. Those two atoms are 2.02 Å apart.", "point_group": "C3v", "atoms_Å": {"B#1": "0.000 0.000 0.000", "Si#2": "-1.164 1.163 1.165", "Si#3": "1.210 -1.214 -1.210", "Si#4": "-1.274 -1.343 1.273", "Si#5": "1.343 1.277 1.280", "Si#6": "-1.280 1.277 -1.342"}, "largest_force_left_eV/Å": 0.006}, "electrons_in_r²SCAN": {"net_spin_μB": 0, "least_gap_within_one_spin_at_the_k_point_eV": 1.02, "energies_of_other_net_spins_above_it_unrelaxed_with_64_sites_and_one_k_point_eV": {"2 μB": 1.17}}, "top_of_the_host's_phonon_bands_in_r²SCAN": "519 cm⁻¹, from the force constants of a perfect cell of 216 sites.", "local_modes": [{"r²SCAN_wavenumber_cm⁻¹": 725, "degeneracy": 1, "lies": "40% above the host's phonon bands", "shares_of_its_kinetic_energy": {"B#1": 0.85, "Si#2": 0.1, "Si#3": 0.05}, "moves_for_a_longest_of_1": {"B#1": "0.58 -0.58 -0.58", "Si#2": "-0.12 0.12 0.12", "Si#3": "-0.08 0.09 0.08"}, "changes_of_bonds_with_those_moves": {"B#1–Si#2": 1.21, "B#1–Si#3": -1.15, "B#1–Si#4": 0.33, "B#1–Si#6": 0.34, "B#1–Si#5": 0.34}, "direction_of_B#1's_move": "0° from a ⟨111⟩ direction", "isotopes_in_r²SCAN": [{"change": "¹⁰B in place of ¹¹B at B#1", "wavenumber_cm⁻¹": 755, "shift_cm⁻¹": 30.1}, {"change": "³⁰Si in place of ²⁸Si at Si#2", "wavenumber_cm⁻¹": 723, "shift_cm⁻¹": -2.3}], "by_method_with_64_sites_and_one_k_point_cm⁻¹": {"r²SCAN": 732, "HSE06": 748, "PBEsol": 693, "RPBE": 698}, "methods'_range_as_%_of_their_mean": 7.7}], "light_atoms_in_r²SCAN": [{"atom": "B#1", "neighbours_Å": {"Si#2": 2.016, "Si#3": 2.098, "Si#4": 2.246, "Si#6": 2.252, "Si#5": 2.252}, "principal_axes": [{"axis": "-0.58 0.58 0.58", "force_constant_eV/Å²": 18.5, "own_wavenumber_cm⁻¹": 675, "quartiles_cm⁻¹": [720, 720, 720]}, {"axis": "0.68 -0.05 0.73", "force_constant_eV/Å²": 6.36, "own_wavenumber_cm⁻¹": 396, "quartiles_cm⁻¹": [350, 400, 440]}, {"axis": "-0.45 -0.81 0.37", "force_constant_eV/Å²": 6.33, "own_wavenumber_cm⁻¹": 395, "quartiles_cm⁻¹": [350, 400, 440]}]}], "bonds_by_method_with_64_sites_and_one_k_point_Å": {"B#1–Si#2": {"r²SCAN": 2.01, "HSE06": 2.003, "PBEsol": 2.043, "RPBE": 2.044}}, "host_crystal": {"primitive_cell_Å": ["0.0000 2.7221 -2.7221", "-2.7221 -2.7221 0.0000", "0.0000 2.7221 2.7221"], "supercell_matrices": {"216 sites": [[-3, -6, -3], [-3, 0, 3], [-3, 0, -3]], "64 sites": [[-2, -4, -2], [-2, 0, 2], [-2, 0, -2]]}}, "run_times": ["r²SCAN relaxation, force constants and local modes, in VASP, in the main cell (217 atoms): 2,426 s on 32 vCPUs (AMD EPYC).", "r²SCAN relaxation and displacements, in VASP, in the small cell (65 atoms): 194 s on 16 vCPUs (Intel Xeon).", "HSE06 relaxation and displacements, in VASP, in the small cell (65 atoms): 301 s on 16 vCPUs (AMD EPYC).", "PBEsol relaxation and displacements, in VASP, in the small cell (65 atoms): 77 s on 16 vCPUs (AMD EPYC).", "RPBE relaxation and displacements, in VASP, in the small cell (65 atoms): 71 s on 16 vCPUs (Intel Xeon).", "r²SCAN single point at another spin, in VASP, in the small cell (65 atoms): 50 s on 16 vCPUs (Intel Xeon)."]}